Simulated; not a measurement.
{"material": "I4/mmm MoSi₂(110) on F-43m GaAs(110)", "family": "metals on semiconductors and insulators", "design": {"substrate": "GaAs", "film": "MoSi2", "fit": 1}, "method": "One abrupt interface between two stoichiometric slabs in vacuum, at 0 K, with the film strained to the substrate. Indices are on the axes of each space group's standard setting. Each crystal was relaxed beforehand in r²SCAN+rVV10 in VASP. The learned potential PET-MAD ranked its faces and endings, and with D3 chose the arrangement, and but for magnetic metals and some other magnets set the film's thinning and inner displacements and each slab's far face, which DFT holds as they are. r²SCAN+rVV10 in our DFT code (PAW, 480 eV, dipole correction) relaxed up to 6 Å on each side of the interface, and the same atoms of each slab alone, for up to three pairs of endings. The values are those of the pair with the highest work of separation less the cost of its two cuts, which is the potential's less what the bare slabs gain in DFT. Band edges are those of the unstrained bulk crystals in HSE06, plus any spin–orbit shift from r²SCAN in VASP, lined up by the atoms' potentials in each slab's middle, and followed to the interface along any field there.", "check_against_measurements": {"summary": "The barriers were compared with published measurements on 249 pairs, whatever face was measured and with a pair's two barriers related by its measured gap, and were 0.45 eV off for electrons and 0.53 for holes (root mean square), with the largest misses on wide gaps. Their differences between two substrates under one metal beat predicting none, though for electrons only narrowly without the gaps of over 5 eV, but those between two metals on one substrate didn't: they were 0.44 eV off against 0.38, though 70% of those measured at 0.2 eV or more had the right sign. The works were compared with those of 62 pairs, mostly from liquid drops on ceramics or glass and then raised by 28% (the median by which the solid metals' calculated surface energies exceed their liquids' measured surface tensions), and were 0.76 J/m² too high on average, most of all on nitrides, SiC and diamond, and their differences were worse than predicting none (1.04 against 0.54 J/m²). The dipole is unchecked. Where two metals' barriers were calculated to differ by 0.65 eV or more, the measured difference was typically a third of that, so a ranking of metals is the calculation's, and may not hold in real contacts. The 25 electron barriers that were calculated at 0.6 eV or less, with 1.5 eV or more for holes, were 0.5 eV too low on average. About a fifth of the library was added after this comparison: most of its magnets, ordered alloys and semimetals, every crystal of over 24 atoms, and those with Pr, Nd or a noble gas. Eleven electron barriers with those metals, seven of them Cr's, were then 0.77 eV off, or 0.43 without Cr on BN, which was 2.2 eV too low. Three more were stopped unfinished.", "properties": {"electron barrier": {"bar": "missed, with an error in a change of substrate of 0.63 eV, against a bar of 0.40 and 1.31 for predicting no change", "least_change_taken_as_resolved": "0.65 eV"}, "hole barrier": {"bar": "missed, with an error in a change of substrate of 0.80 eV, against a bar of 0.40 and 1.71 for predicting no change", "least_change_taken_as_resolved": "0.8 eV"}}, "failed": {"a barrier's change between two metals on one substrate": "an error of 0.44 eV, against a bar of 0.40 and 0.38 for predicting no change", "work of separation": "an error in a change of 1.04 J/m², against a bar of 0.45 and 0.54 for predicting no change"}}, "known_limit": "Against measurements of liquid metals on crystals with a gap, this method's works of separation did worse than predicting no change. They are those of ideal, clean faces, and can be many times the measured ones, above all on diamond, SiC and nitrides. Our DFT code often warns that a k-mesh, which is shifted off Γ, lacks the crystal's symmetry. For 107 bulk crystals with that warning, the HSE06 gaps were within 0.1 eV of VASP's. Its effect on the slabs is untested.", "warnings": ["Nothing tests how far the two crystals would react in time, or whether this interface could be grown. Other faces, endings or oxygen contents can give very different values."], "substrate": {"formula": "GaAs", "space_group": "F-43m", "lattice_lengths_A": [5.65, 5.65, 5.65], "face": "(110)", "cells_in_the_ending": 1, "outer_planes_before_relaxing": "GaAs, GaAs at 2.0 Å", "on_the_relaxed_bare_face": "each element's outermost atom lies at a depth of 0.0 Å for As and 0.7 Å for Ga", "hse06_gap_eV": 1.31, "r2scan_rvv10_gap_without_spin_orbit_coupling_eV": 1.02, "spin_orbit_coupling_included": true, "bare_ionisation_energy_eV": 5.17, "bare_electron_affinity_eV": 3.86}, "film": {"formula": "MoSi2", "space_group": "I4/mmm", "lattice_lengths_A": [3.198, 3.198, 7.817], "face": "(110)", "cells_in_the_ending": 1, "outer_planes_before_relaxing": "MoSi₂, MoSi₂ at 2.3 Å", "on_the_relaxed_bare_face": "each element's outermost atom lies at a depth of 0.0 Å for Si and 0.1 Å for Mo", "note": "The lattice lengths are the unstrained crystal's, and the bare levels the strained film's.", "bare_work_function_eV": 4.18}, "fit": "5 cells of MoSi₂(110) on 4 of GaAs(110), with [3-31] along [1-10], in 90.3 Å² and 186 atoms; the film is strained by +2.1% and +0.1% in the plane and −0.2% along its normal", "values": {"electron_barrier_eV": 0.88, "hole_barrier_eV": 0.42, "work_of_separation_J_per_m2": 1.48, "shortest_distance_across_A": 2.39, "interface_dipole_eV": -0.56}, "standard_errors": {}, "definitions": {"electron_barrier_eV": "The substrate's conduction edge less the Fermi level.", "hole_barrier_eV": "The Fermi level less the substrate's valence edge.", "work_of_separation_J_per_m2": "The energy to part the interface into two relaxed slabs, with the film still strained.", "shortest_distance_across_A": "The shortest distance between an atom of the substrate and one of the film.", "interface_dipole_eV": "How far joining raises the film's levels against the substrate's, from where a common vacuum level puts them."}, "search": ["the learned potential PET-MAD, with D3's dispersion, relaxed 32 placings, and has a work of separation of 1.57 J/m² for this one", "GaAs ends, before relaxing and in one cell of its face, in GaAs, GaAs at 2.0 Å", "MoSi₂ ends, before relaxing and in one cell of its face, in MoSi₂, MoSi₂ at 2.3 Å"], "other_endings": [], "bonding": "shortest distance across 2.39 Å (Si–As, the film's atom first); contacts within 1.17 times their covalent radii and 0.7 Å of both atoms' shortest: Si–As 2.2 per nm² at 2.39–2.59 Å, Si–Ga 3.3 per nm² at 2.55–2.72 Å, Mo–As 4.4 per nm² at 2.64–2.83 Å, Mo–Ga 4.4 per nm² at 2.64–2.88 Å", "structure": {"cell_A": [[-7.99, 0.0, 0.0], [-3.995, -11.299, 0.0], [0.0, 0.0, 50.4]], "symbols": "Ga As Ga As Ga As Ga As Ga As Ga As Ga As Ga As Ga As Ga As Ga As Ga As Ga As Ga As Ga As Ga As Ga As Ga As Ga As Ga As Ga As Ga As Ga As Ga As Ga As Ga As Ga As Ga As Ga As Ga As Ga As Ga As Ga As Ga As Ga As Ga As Ga As Ga As Ga As Ga As Ga As Ga As Ga As Ga As Ga As Ga As Ga As Ga As Mo Si Si Mo Si Si Mo Si Si Mo Si Si Mo Si Si Mo Si Si Mo Si Si Mo Si Si Mo Si Si Mo Si Si Mo Si Si Mo Si Si Mo Si Si Mo Si Si Mo Si Si Mo Si Si Mo Si Si Mo Si Si Mo Si Si Mo Si Si Mo Si Si Mo Si Si Mo Si Si Mo Si Si Mo Si Si Mo Si Si Mo Si Si Mo Si Si Mo Si Si Mo Si Si", "substrate_atoms": 96, "positions_from_the_learned_potential_A": [[-6.0, -3.23, 8.02], [-8.0, -4.42, 7.36], [-7.99, -5.63, 9.51], [-6.0, -1.4, 9.61], [-5.99, -2.84, 11.61], [-7.99, -4.26, 11.58], [-7.99, -5.65, 13.59], [-5.99, -1.41, 13.59], [-5.99, -2.82, 15.59], [-7.99, -4.24, 15.59], [-7.99, -5.65, 17.58], [-5.99, -1.41, 17.58], [-5.99, -2.82, 19.58], [-7.99, -4.24, 19.58], [-7.99, -5.65, 21.58], [-5.99, -1.41, 21.58], [-5.99, -2.82, 23.58], [-7.99, -4.24, 23.58], [-7.99, -5.7, 25.52], [-5.96, -1.37, 25.52], [-5.95, -2.92, 27.36], [-7.99, -4.18, 27.39], [-7.49, -5.17, 29.52], [-6.26, -1.85, 29.48], [-2.0, -3.23, 8.02], [-4.0, -4.42, 7.36], [-4.0, -5.63, 9.51], [-2.0, -1.4, 9.61], [-2.0, -2.84, 11.61], [-4.0, -4.26, 11.58], [-3.99, -5.65, 13.59], [-2.0, -1.41, 13.59], [-2.0, -2.82, 15.59], [-3.99, -4.24, 15.59], [-3.99, -5.65, 17.58], [-2.0, -1.41, 17.58], [-2.0, -2.82, 19.58], [-3.99, -4.24, 19.58], [-3.99, -5.65, 21.58], [-2.0, -1.41, 21.58], [-2.0, -2.82, 23.58], [-3.99, -4.24, 23.58], [-3.98, -5.68, 25.56], [-2.01, -1.38, 25.59], [-1.99, -2.81, 27.6], [-3.95, -4.28, 27.56], [-4.01, -5.7, 29.54], [-1.92, -1.24, 29.47], [-6.0, -8.88, 8.02], [-8.0, -10.07, 7.36], [-7.99, -11.28, 9.51], [-6.0, -7.05, 9.61], [-5.99, -8.49, 11.61], [-7.99, -9.91, 11.58], [-3.99, 0.0, 13.59], [-5.99, -7.06, 13.59], [-5.99, -8.47, 15.59], [-7.99, -9.89, 15.59], [-3.99, 0.0, 17.58], [-5.99, -7.06, 17.58], [-5.99, -8.47, 19.58], [-7.99, -9.89, 19.58], [-3.99, 0.0, 21.58], [-5.99, -7.06, 21.58], [-5.99, -8.47, 23.58], [-7.99, -9.89, 23.58], [-7.99, -11.24, 25.62], [-6.0, -7.1, 25.59], [-6.07, -8.57, 27.57], [-8.11, -9.95, 27.75], [-4.23, -0.32, 29.6], [-6.02, -7.14, 29.48], [-9.99, -8.88, 8.02], [-4.0, -10.07, 7.36], [-4.0, -11.28, 9.51], [-9.99, -7.05, 9.61], [-9.99, -8.49, 11.61], [-4.0, -9.91, 11.58], [-7.99, 0.0, 13.59], [-9.99, -7.06, 13.59], [-9.99, -8.47, 15.59], [-3.99, -9.89, 15.59], [0.0, 0.0, 17.58], [-9.99, -7.06, 17.58], [-9.99, -8.47, 19.58], [-3.99, -9.89, 19.58], [-7.99, 0.0, 21.58], [-9.99, -7.06, 21.58], [-9.99, -8.47, 23.58], [-3.99, -9.89, 23.58], [-11.97, -11.29, 25.57], [-9.98, -7.08, 25.59], [-10.01, -8.38, 27.68], [-3.97, -9.82, 27.53], [-11.77, -11.14, 29.54], [-9.61, -6.73, 29.66], [-4.79, -4.52, 42.96], [-6.14, -6.8, 43.04], [-3.44, -2.25, 43.04], [-6.79, -3.39, 40.78], [-4.14, -3.4, 40.82], [-5.45, -5.64, 40.82], [-4.8, -4.52, 38.57], [-6.13, -6.8, 38.57], [-3.46, -2.24, 38.57], [-6.79, -3.39, 36.32], [-4.14, -3.4, 36.34], [-5.45, -5.63, 36.33], [-4.81, -4.5, 34.09], [-6.12, -6.79, 34.09], [-3.46, -2.25, 34.08], [-6.79, -3.36, 31.76], [-4.11, -3.41, 31.82], [-5.41, -5.63, 31.9], [-4.79, -9.04, 42.96], [-2.15, -0.02, 43.04], [-3.44, -6.77, 43.04], [-6.79, -7.91, 40.78], [-4.14, -7.92, 40.82], [-5.45, -10.16, 40.82], [-4.8, -9.04, 38.57], [-2.14, -0.02, 38.57], [-3.46, -6.76, 38.57], [-6.8, -7.91, 36.33], [-4.14, -7.92, 36.33], [-5.45, -10.16, 36.34], [-4.8, -9.04, 34.12], [-2.15, -0.01, 34.08], [-3.45, -6.76, 34.07], [-6.72, -7.87, 31.92], [-4.1, -7.97, 31.89], [-5.46, -10.12, 31.86], [-8.78, -2.26, 42.96], [-2.15, -4.54, 43.04], [-11.43, -11.29, 43.04], [-2.8, -1.13, 40.78], [-8.13, -1.14, 40.82], [-1.46, -3.38, 40.82], [-0.8, -2.26, 38.57], [-2.14, -4.54, 38.57], [-11.45, -11.28, 38.57], [-2.8, -1.14, 36.33], [-8.14, -1.15, 36.33], [-1.46, -3.38, 36.34], [-8.78, -2.29, 34.1], [-2.14, -4.53, 34.07], [-11.44, -11.28, 34.09], [-2.81, -1.14, 31.91], [-8.16, -1.12, 31.95], [-1.47, -3.37, 31.81], [-8.78, -6.78, 42.96], [-10.14, -9.06, 43.04], [-7.43, -4.51, 43.04], [-2.8, -5.65, 40.78], [-8.13, -5.66, 40.82], [-9.45, -7.9, 40.82], [-8.79, -6.78, 38.57], [-10.13, -9.06, 38.57], [-7.45, -4.5, 38.57], [-2.8, -5.65, 36.32], [-8.14, -5.67, 36.33], [-9.44, -7.9, 36.33], [-8.79, -6.79, 34.07], [-10.13, -9.05, 34.07], [-7.44, -4.5, 34.09], [-2.81, -5.64, 31.9], [-8.12, -5.63, 31.94], [-9.42, -7.98, 31.71], [-4.79, -0.0, 42.96], [-6.14, -2.28, 43.04], [-7.43, -9.03, 43.04], [-10.79, -10.17, 40.78], [-8.13, -10.18, 40.82], [-5.45, -1.12, 40.82], [-4.8, -0.0, 38.57], [-6.13, -2.28, 38.57], [-7.45, -9.02, 38.57], [-10.79, -10.18, 36.33], [-8.14, -10.19, 36.33], [-5.45, -1.11, 36.33], [-8.78, -11.29, 34.08], [-6.14, -2.28, 34.07], [-7.45, -9.03, 34.08], [-10.83, -10.21, 31.92], [-8.14, -10.14, 31.79], [-5.44, -1.12, 31.89]], "relaxed_positions_A": [[-6.0, -3.23, 8.02], [-8.0, -4.42, 7.36], [-7.99, -5.63, 9.51], [-6.0, -1.4, 9.61], [-5.99, -2.84, 11.61], [-7.99, -4.26, 11.58], [-7.99, -5.65, 13.59], [-5.99, -1.41, 13.59], [-5.99, -2.82, 15.59], [-7.99, -4.24, 15.59], [-7.99, -5.65, 17.58], [-5.99, -1.41, 17.58], [-5.99, -2.82, 19.58], [-7.99, -4.24, 19.58], [-7.99, -5.65, 21.58], [-5.99, -1.41, 21.58], [-5.99, -2.82, 23.58], [-7.99, -4.24, 23.58], [-7.98, -5.69, 25.52], [-5.96, -1.38, 25.53], [-5.92, -2.93, 27.37], [-7.98, -4.18, 27.4], [-7.38, -5.13, 29.54], [-6.23, -1.83, 29.49], [-2.0, -3.23, 8.02], [-4.0, -4.42, 7.36], [-4.0, -5.63, 9.51], [-2.0, -1.4, 9.61], [-2.0, -2.84, 11.61], [-4.0, -4.26, 11.58], [-3.99, -5.65, 13.59], [-2.0, -1.41, 13.59], [-2.0, -2.82, 15.59], [-3.99, -4.24, 15.59], [-3.99, -5.65, 17.58], [-2.0, -1.41, 17.58], [-2.0, -2.82, 19.58], [-3.99, -4.24, 19.58], [-3.99, -5.65, 21.58], [-2.0, -1.41, 21.58], [-2.0, -2.82, 23.58], [-3.99, -4.24, 23.58], [-3.97, -5.68, 25.56], [-2.01, -1.39, 25.6], [-1.98, -2.8, 27.62], [-3.93, -4.3, 27.58], [-3.97, -5.8, 29.53], [-1.84, -1.24, 29.51], [-6.0, -8.88, 8.02], [-8.0, -10.07, 7.36], [-7.99, -11.28, 9.51], [-6.0, -7.05, 9.61], [-5.99, -8.49, 11.61], [-7.99, -9.91, 11.58], [-3.99, 0.0, 13.59], [-5.99, -7.06, 13.59], [-5.99, -8.47, 15.59], [-7.99, -9.89, 15.59], [-3.99, 0.0, 17.58], [-5.99, -7.06, 17.58], [-5.99, -8.47, 19.58], [-7.99, -9.89, 19.58], [-3.99, 0.0, 21.58], [-5.99, -7.06, 21.58], [-5.99, -8.47, 23.58], [-7.99, -9.89, 23.58], [-7.99, -11.25, 25.62], [-5.99, -7.1, 25.58], [-6.05, -8.57, 27.56], [-8.09, -9.95, 27.74], [-4.17, -0.3, 29.64], [-6.0, -7.18, 29.51], [-9.99, -8.88, 8.02], [-4.0, -10.07, 7.36], [-4.0, -11.28, 9.51], [-9.99, -7.05, 9.61], [-9.99, -8.49, 11.61], [-4.0, -9.91, 11.58], [-7.99, 0.0, 13.59], [-9.99, -7.06, 13.59], [-9.99, -8.47, 15.59], [-3.99, -9.89, 15.59], [0.0, 0.0, 17.58], [-9.99, -7.06, 17.58], [-9.99, -8.47, 19.58], [-3.99, -9.89, 19.58], [-7.99, 0.0, 21.58], [-9.99, -7.06, 21.58], [-9.99, -8.47, 23.58], [-3.99, -9.89, 23.58], [-11.97, -11.29, 25.57], [-9.96, -7.08, 25.58], [-9.99, -8.37, 27.65], [-3.96, -9.82, 27.53], [-11.7, -11.09, 29.57], [-9.55, -6.72, 29.7], [-4.81, -4.52, 43.0], [-6.17, -6.8, 43.09], [-3.46, -2.24, 43.09], [-6.82, -3.39, 40.83], [-4.16, -3.4, 40.87], [-5.47, -5.64, 40.87], [-4.82, -4.52, 38.61], [-6.16, -6.79, 38.61], [-3.48, -2.24, 38.61], [-6.82, -3.39, 36.36], [-4.16, -3.4, 36.36], [-5.48, -5.64, 36.36], [-4.84, -4.5, 34.12], [-6.14, -6.8, 34.11], [-3.48, -2.25, 34.1], [-6.81, -3.39, 31.77], [-4.14, -3.41, 31.86], [-5.43, -5.64, 31.89], [-4.81, -9.04, 43.0], [-2.17, -0.02, 43.09], [-3.46, -6.76, 43.09], [-6.82, -7.91, 40.83], [-4.16, -7.92, 40.87], [-5.47, -10.16, 40.87], [-4.82, -9.04, 38.61], [-2.16, -0.02, 38.61], [-3.48, -6.76, 38.61], [-6.82, -7.9, 36.37], [-4.16, -7.92, 36.36], [-5.48, -10.16, 36.36], [-4.81, -9.04, 34.16], [-2.17, -0.01, 34.1], [-3.47, -6.76, 34.08], [-6.73, -7.88, 31.96], [-4.12, -7.96, 31.89], [-5.48, -10.12, 31.9], [-8.81, -2.26, 43.0], [-2.17, -4.54, 43.09], [-11.45, -11.28, 43.09], [-2.82, -1.13, 40.83], [-8.15, -1.14, 40.87], [-1.48, -3.38, 40.87], [-0.82, -2.26, 38.61], [-2.16, -4.53, 38.61], [-11.47, -11.28, 38.61], [-2.83, -1.13, 36.37], [-8.16, -1.14, 36.35], [-1.48, -3.38, 36.36], [-8.81, -2.28, 34.12], [-2.17, -4.53, 34.08], [-11.47, -11.28, 34.11], [-2.84, -1.12, 31.95], [-8.2, -1.11, 31.94], [-1.5, -3.38, 31.79], [-8.81, -6.78, 43.0], [-10.16, -9.06, 43.09], [-7.46, -4.5, 43.09], [-2.82, -5.65, 40.83], [-8.15, -5.66, 40.87], [-9.47, -7.9, 40.87], [-8.81, -6.78, 38.61], [-10.15, -9.05, 38.61], [-7.48, -4.5, 38.61], [-2.82, -5.65, 36.36], [-8.16, -5.66, 36.34], [-9.47, -7.9, 36.35], [-8.81, -6.79, 34.1], [-10.16, -9.04, 34.1], [-7.47, -4.5, 34.09], [-2.84, -5.64, 31.91], [-8.13, -5.64, 31.93], [-9.44, -8.02, 31.71], [-4.81, 0.0, 43.0], [-6.17, -2.28, 43.09], [-7.46, -9.02, 43.09], [-10.81, -10.17, 40.83], [-8.15, -10.18, 40.87], [-5.47, -1.12, 40.87], [-4.82, -0.0, 38.61], [-6.16, -2.28, 38.61], [-7.48, -9.02, 38.61], [-10.81, -10.17, 36.37], [-8.16, -10.18, 36.35], [-5.48, -1.12, 36.35], [-8.82, -11.28, 34.1], [-6.17, -2.28, 34.08], [-7.47, -9.03, 34.09], [-10.87, -10.21, 31.95], [-8.16, -10.14, 31.78], [-5.47, -1.15, 31.87]], "largest_force_eV_per_A": 0.055}, "run_times": ["structure search with the learned potential PET-MAD and D3 (186 atoms): 406 s on 16 vCPUs (AMD EPYC).", "r²SCAN+rVV10 potentials and edges of a bulk crystal in our DFT code (2 atoms): 9 s on 16 vCPUs (Intel Xeon).", "HSE06 band edges of a bulk crystal in our DFT code (2 atoms): 11 s on 16 vCPUs (Intel Xeon).", "r²SCAN+rVV10 relaxation of a slab in our DFT code, 3 runs (90 to 186 atoms): 83 to 565 s each on 16 vCPUs (AMD EPYC).", "r²SCAN+rVV10 single point of a slab in our DFT code (186 atoms): 241 s on 60 vCPUs (AMD EPYC).", "r²SCAN+rVV10 single point of a slab in our DFT code, 2 runs (90 to 96 atoms): 86 to 234 s each on 16 vCPUs (AMD EPYC)."]}